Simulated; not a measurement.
{"series": "Thermal ALD from RuCl4 and Al(CH3)2Cl and then H2", "what_changes": "the film or its face", "about": "These values are gathered from the members' own records, and the series may have further members that aren't given here. A pair of members is compared in the methods that have both. The methods disagree on it if two put it in opposite orders, each by more than any stated margin, and it's otherwise too close to tell if one is within that margin. Signs are counted likewise. A percentage is null where the mean size is within the margin. Agreement between methods doesn't show that they're right.", "quantities": [{"quantity": "the lowest temperature at which the film grows, limited or not, in K", "methods_and_checks": ["Our own mean-field simulations of thermal ALD on one face of the film, every 25 °C from 50 to 650 °C, with rate constants from plane-wave DFT: rev-vdW-DF2's structures and vibrations, and each functional's single points. Doses are 10 Pa of the precursor for 2 s and 100 Pa of each co-reactant for 10 s. optB88-vdW is close kin to rev-vdW-DF2, and RPBE has no dispersion, which can give a molecule a false barrier to landing. The model has only the film's own surface and buries free carbon only where a quantity says so, so it can miss the decomposition that ends a real window. It assumes that by-products never return, so that an uphill cycle can run, that a dose of Si or B limits itself, and that just one layer of a compound film can react in a cycle, and mixes freely. It also assumes that H and a co-reactant's own species don't crowd the precursor's, though in DFT's layers they do. Many windows rest on that, so a note gives rev-vdW-DF2's value with shared crowding where it differs. Each cycle has its own list of steps, whose choice can change a carbon-bearing precursor's growth hundreds of times, and decide whether there is any. A full layer can jam, since a step's products need their whole size in it, which can give a false lack of growth. Growth can be very sensitive to those sizes: making one residue 7% smaller cut one cycle's a hundredfold, and giving fragments that differ only in H their own sizes, in place of one, moved some onsets by over 200 K, in several functionals alike. Growth counts as the film's where it's near its composition, the precursor doesn't go on depositing with its residues, and no one foreign solid stays favoured, with over one atom a nm² of its foreign elements on the face, through all the doses (in unlimited growth, the precursor's) of the last cycle, or of most of the last ones where they swing. One usually is after some dose, so a real film may be impure. Growth doesn't count as self-limited where a longer dose of the precursor, or of a co-reactant with Al or Zn, was found to raise the deposit steeply, to several layers. All four functionals put every checked deposition from a halide, a carbonyl or RuO4 too far uphill, by about half of its enthalpy's mean size, so a lack of growth, or etching, may be false even where they agree. This model missed our pass mark against published processes (70% of each outcome right, and temperatures within 50 K, better than guessing their median and 75% in order). So did an earlier version, whose cases guided its changes. It ran at its own doses, on flat faces, and is fitted to no case, but wasn't built blind to any. Growth counted, self-limited or not, at any temperature that the paper tried, unless one foreign solid stayed favoured. The figures are rev-vdW-DF2's. Its new cases are too few for a pass. Of 6 processes that grew the metal, it grew it in 3, but all of those are just old cases with one more dose. In 6 that grew an oxide or a nitride, it grew no metal, but nothing else either. For 7 precursors, its temperatures of decomposition were a mean 219 K from the published ones (42% of the absolute temperature; +162 K with its sign), or 120 K (23%; +40 K) if their carbon can become graphite, against 85 K for guessing their median. Many of the published ones are only upper bounds, and one is disputed. On the old cases, which are no test of the changes, it grew the metal in 19 of the 24 that did (RPBE in 4, and rev-vdW-DF2 in 2 if every adsorbate crowds every other), and wrongly in 3 of the 11 that didn't. It was off by 78 K (16%; +58 K) in 18 lowest reported temperatures of growth, against 47 K for guessing, and by 267 K (50%; +255 K) in 8 of decomposition, or 126 K (24%; +37 K) with graphite, against 86 K. Temperatures outside 50 to 650 °C count as those ends, and without graphite 9 of the 15 precursors didn't decompose below 650 °C. Most of the processes that grew the metal burn the ligands of Ru, Rh or Ir, and none confirms the model's growth from a chloride, or of a silicide or an aluminide. The model also missed our pass mark on published processes for Co, Cu, Ni, Pt, W and four nitrides, with no silicide or aluminide among them. They were listed beforehand, but the model was then changed after runs on closely related cycles, and a few weren't calculated. In rev-vdW-DF2 it grew the metal in 13 of 15 that did (7 if every adsorbate crowds every other, and 4 in RPBE), though two of those were only a Cu precursor's own decomposition. The count stayed at 13 until more of nitrogen's steps were added, which made it 14, but that came after these results had been seen, so the gain is no test. It grew the metal in just 2 of 12 more that had been set aside as poorer tests. It grew a conducting nitride in 2 of 10 that did, and only from 450 °C. Of 28 that gave an oxide, another nitride or nothing, it wrongly grew the conductor in 11 (4 with that crowding), and nothing in 14. With O₂ or O₃ as the only co-reactant, all 12 processes of Co, Cu, Ni and W really gave oxides, but it gave the metal in 7. It was off by a mean 122 K (23% of the absolute temperature; +89 K with its sign) in 11 lowest reported temperatures of growth, most of all on the nitrides, against 79 K for guessing their median. In 11 temperatures of decomposition, many only bounds and none on Cu or Ni, it was off by 264 K (51%; +264 K), or 135 K (26%; +84 K) with graphite, against 66 K. Those figures count as 650 °C the 2 that didn't grow below that, and the 7 that didn't decompose (1 with graphite)."], "members": [{"member": "RuAl(100)", "note": "None up to 923 K in r²SCAN+rVV10. With shared crowding, none. At 300 °C rev-vdW-DF2 favours solid C after Al(CH3)2Cl, by 1.01 eV an atom; and C after H2, by 0.80 eV an atom. The model keeps such atoms on top, for another dose to remove, so a real film may be less pure, or that solid. Any metal from the precursor by itself grows at this compound face's rates, though it would soon cover the face, so such growth may be false. RuCl3 (which is assumed to be as volatile as RuI3) leaves as fast as its vapour pressure in the model allows at 400 to 600 °C in rev-vdW-DF2; 350 to 600 °C in r²SCAN+rVV10; 425 to 650 °C in optB88-vdW. That rate is an upper bound, and the pressure can be several powers of ten off, so any etching, onset or end of growth there is unsure. Each functional takes free RuCl4 at its own lowest spin, with 0 unpaired electrons in rev-vdW-DF2, but 4 in r²SCAN+rVV10. On the face they all began from rev-vdW-DF2's spin, so one that favours another may bind it too weakly, by up to several tenths of an eV. In rev-vdW-DF2 at 300 °C more of the metal goes into Ru2Al3 than into RuAl. It counts as the film because the whole deposit is within 9 at.% of its composition. In rev-vdW-DF2 at 325 to 400 °C a dose converts or removes nearly all of the main solid in the one layer within reach, so with a deeper reach it might go on.", "rev-vdW-DF2": 573.0, "optB88-vdW": 548.0, "RPBE": 523.0}, {"member": "RuAl(110)", "note": "None up to 923 K in RPBE. With shared crowding, none. The cycles already deposit from 498 K in RPBE (solid C), and only the favouring of that solid keeps this from counting. How much of it would form wasn't calculated. At 200 °C rev-vdW-DF2 favours solid C after Al(CH3)2Cl, by 1.39 eV an atom; and C after H2, by 0.05 eV an atom. The model keeps such atoms on top, for another dose to remove, so a real film may be less pure, or that solid. Any metal from the precursor by itself grows at this compound face's rates, though it would soon cover the face, so such growth may be false. RuCl3 (which is assumed to be as volatile as RuI3) leaves as fast as its vapour pressure in the model allows at 400 to 600 °C in rev-vdW-DF2; 350 to 600 °C in r²SCAN+rVV10; 425 to 650 °C in optB88-vdW. That rate is an upper bound, and the pressure can be several powers of ten off, so any etching, onset or end of growth there is unsure. Each functional takes free RuCl4 at its own lowest spin, with 0 unpaired electrons in rev-vdW-DF2, but 4 in r²SCAN+rVV10. On the face they all began from rev-vdW-DF2's spin, so one that favours another may bind it too weakly, by up to several tenths of an eV. At 125 °C in r²SCAN+rVV10, where no growth is given, Ru starts to deposit within 200 more cycles, though perhaps not as the pure film. A functional was run so long at one temperature at most, so growth may start late at others too. At 100 °C in rev-vdW-DF2; 50 °C in RPBE the cycles don't settle, but swing, and their mean is given. Such swings need the model's uniform layer, and may not be real. In rev-vdW-DF2 at 150 to 400 °C a dose converts or removes nearly all of the main solid in the one layer within reach, so with a deeper reach it might go on.", "rev-vdW-DF2": 448.0, "r²SCAN+rVV10": 498.0, "optB88-vdW": 423.0}], "agreement": {"all methods but RPBE": {"on_each_member's_sign": {"agree": 2, "disagree": 0}, "on_each_pair's_order": {"agree": 1, "disagree": 0}}, "all methods": {"on_each_member's_sign": {"agree": 2, "disagree": 0}, "on_each_pair's_order": {"agree": 1, "disagree": 0}}, "optB88-vdW against rev-vdW-DF2": {"on_each_member's_sign": {"agree": 2, "disagree": 0}, "on_each_pair's_order": {"agree": 1, "disagree": 0}, "mean_absolute_difference_as_percent_of_the_mean_size": 4.9, "mean_absolute_difference_in_changes_between_members_as_percent_of_their_mean_size": 0.0}}}, {"quantity": "the lowest temperature at which the precursor by itself goes on depositing its metal, or a carbide, nitride, oxide or phosphide of it, in K", "methods_and_checks": ["Our own mean-field simulations of thermal ALD on one face of the film, every 25 °C from 50 to 650 °C, with rate constants from plane-wave DFT: rev-vdW-DF2's structures and vibrations, and each functional's single points. Doses are 10 Pa of the precursor for 2 s and 100 Pa of each co-reactant for 10 s. optB88-vdW is close kin to rev-vdW-DF2, and RPBE has no dispersion, which can give a molecule a false barrier to landing. The model has only the film's own surface and buries free carbon only where a quantity says so, so it can miss the decomposition that ends a real window. It assumes that by-products never return, so that an uphill cycle can run, that a dose of Si or B limits itself, and that just one layer of a compound film can react in a cycle, and mixes freely. It also assumes that H and a co-reactant's own species don't crowd the precursor's, though in DFT's layers they do. Many windows rest on that, so a note gives rev-vdW-DF2's value with shared crowding where it differs. Each cycle has its own list of steps, whose choice can change a carbon-bearing precursor's growth hundreds of times, and decide whether there is any. A full layer can jam, since a step's products need their whole size in it, which can give a false lack of growth. Growth can be very sensitive to those sizes: making one residue 7% smaller cut one cycle's a hundredfold, and giving fragments that differ only in H their own sizes, in place of one, moved some onsets by over 200 K, in several functionals alike. Growth counts as the film's where it's near its composition, the precursor doesn't go on depositing with its residues, and no one foreign solid stays favoured, with over one atom a nm² of its foreign elements on the face, through all the doses (in unlimited growth, the precursor's) of the last cycle, or of most of the last ones where they swing. One usually is after some dose, so a real film may be impure. Growth doesn't count as self-limited where a longer dose of the precursor, or of a co-reactant with Al or Zn, was found to raise the deposit steeply, to several layers. All four functionals put every checked deposition from a halide, a carbonyl or RuO4 too far uphill, by about half of its enthalpy's mean size, so a lack of growth, or etching, may be false even where they agree. This model missed our pass mark against published processes (70% of each outcome right, and temperatures within 50 K, better than guessing their median and 75% in order). So did an earlier version, whose cases guided its changes. It ran at its own doses, on flat faces, and is fitted to no case, but wasn't built blind to any. Growth counted, self-limited or not, at any temperature that the paper tried, unless one foreign solid stayed favoured. The figures are rev-vdW-DF2's. Its new cases are too few for a pass. Of 6 processes that grew the metal, it grew it in 3, but all of those are just old cases with one more dose. In 6 that grew an oxide or a nitride, it grew no metal, but nothing else either. For 7 precursors, its temperatures of decomposition were a mean 219 K from the published ones (42% of the absolute temperature; +162 K with its sign), or 120 K (23%; +40 K) if their carbon can become graphite, against 85 K for guessing their median. Many of the published ones are only upper bounds, and one is disputed. On the old cases, which are no test of the changes, it grew the metal in 19 of the 24 that did (RPBE in 4, and rev-vdW-DF2 in 2 if every adsorbate crowds every other), and wrongly in 3 of the 11 that didn't. It was off by 78 K (16%; +58 K) in 18 lowest reported temperatures of growth, against 47 K for guessing, and by 267 K (50%; +255 K) in 8 of decomposition, or 126 K (24%; +37 K) with graphite, against 86 K. Temperatures outside 50 to 650 °C count as those ends, and without graphite 9 of the 15 precursors didn't decompose below 650 °C. Most of the processes that grew the metal burn the ligands of Ru, Rh or Ir, and none confirms the model's growth from a chloride, or of a silicide or an aluminide. The model also missed our pass mark on published processes for Co, Cu, Ni, Pt, W and four nitrides, with no silicide or aluminide among them. They were listed beforehand, but the model was then changed after runs on closely related cycles, and a few weren't calculated. In rev-vdW-DF2 it grew the metal in 13 of 15 that did (7 if every adsorbate crowds every other, and 4 in RPBE), though two of those were only a Cu precursor's own decomposition. The count stayed at 13 until more of nitrogen's steps were added, which made it 14, but that came after these results had been seen, so the gain is no test. It grew the metal in just 2 of 12 more that had been set aside as poorer tests. It grew a conducting nitride in 2 of 10 that did, and only from 450 °C. Of 28 that gave an oxide, another nitride or nothing, it wrongly grew the conductor in 11 (4 with that crowding), and nothing in 14. With O₂ or O₃ as the only co-reactant, all 12 processes of Co, Cu, Ni and W really gave oxides, but it gave the metal in 7. It was off by a mean 122 K (23% of the absolute temperature; +89 K with its sign) in 11 lowest reported temperatures of growth, most of all on the nitrides, against 79 K for guessing their median. In 11 temperatures of decomposition, many only bounds and none on Cu or Ni, it was off by 264 K (51%; +264 K), or 135 K (26%; +84 K) with graphite, against 66 K. Those figures count as 650 °C the 2 that didn't grow below that, and the 7 that didn't decompose (1 with graphite)."], "members": [{"member": "RuAl(100)", "note": "Any metal from the precursor by itself grows at this compound face's rates, though it would soon cover the face, so such growth may be false. RuCl3 (which is assumed to be as volatile as RuI3) leaves as fast as its vapour pressure in the model allows at 400 to 600 °C in rev-vdW-DF2; 350 to 600 °C in r²SCAN+rVV10; 425 to 650 °C in optB88-vdW. That rate is an upper bound, and the pressure can be several powers of ten off, so any etching, onset or end of growth there is unsure. Each functional takes free RuCl4 at its own lowest spin, with 0 unpaired electrons in rev-vdW-DF2, but 4 in r²SCAN+rVV10. On the face they all began from rev-vdW-DF2's spin, so one that favours another may bind it too weakly, by up to several tenths of an eV.", "rev-vdW-DF2": 548.0, "r²SCAN+rVV10": 648.0, "optB88-vdW": 548.0, "RPBE": 473.0}, {"member": "RuAl(110)", "note": "Any metal from the precursor by itself grows at this compound face's rates, though it would soon cover the face, so such growth may be false. RuCl3 (which is assumed to be as volatile as RuI3) leaves as fast as its vapour pressure in the model allows at 400 to 600 °C in rev-vdW-DF2; 350 to 600 °C in r²SCAN+rVV10; 425 to 650 °C in optB88-vdW. That rate is an upper bound, and the pressure can be several powers of ten off, so any etching, onset or end of growth there is unsure. Each functional takes free RuCl4 at its own lowest spin, with 0 unpaired electrons in rev-vdW-DF2, but 4 in r²SCAN+rVV10. On the face they all began from rev-vdW-DF2's spin, so one that favours another may bind it too weakly, by up to several tenths of an eV.", "rev-vdW-DF2": 523.0, "r²SCAN+rVV10": 598.0, "optB88-vdW": 523.0, "RPBE": 698.0}], "agreement": {"all methods but RPBE": {"on_each_member's_sign": {"agree": 2, "disagree": 0}, "on_each_pair's_order": {"agree": 0, "disagree": 0, "too_close_to_tell": 1}}, "all methods": {"on_each_member's_sign": {"agree": 2, "disagree": 0}, "on_each_pair's_order": {"agree": 0, "disagree": 1}}, "r²SCAN+rVV10 against rev-vdW-DF2": {"on_each_member's_sign": {"agree": 2, "disagree": 0}, "on_each_pair's_order": {"agree": 0, "disagree": 0, "too_close_to_tell": 1}, "mean_difference": 87.5, "mean_absolute_difference_as_percent_of_the_mean_size": 16.3, "mean_absolute_difference_in_changes_between_members_as_percent_of_their_mean_size": null}, "optB88-vdW against rev-vdW-DF2": {"on_each_member's_sign": {"agree": 2, "disagree": 0}, "on_each_pair's_order": {"agree": 0, "disagree": 0, "too_close_to_tell": 1}, "mean_difference": 0.0, "mean_absolute_difference_as_percent_of_the_mean_size": 0.0, "mean_absolute_difference_in_changes_between_members_as_percent_of_their_mean_size": null}, "RPBE against rev-vdW-DF2": {"on_each_member's_sign": {"agree": 2, "disagree": 0}, "on_each_pair's_order": {"agree": 0, "disagree": 0, "too_close_to_tell": 1}, "mean_difference": 50.0, "mean_absolute_difference_as_percent_of_the_mean_size": 23.3, "mean_absolute_difference_in_changes_between_members_as_percent_of_their_mean_size": null}}}, {"quantity": "the width of the film's window of self-limited growth up to 400 °C, in K (25 for each temperature in it)", "methods_and_checks": ["Our own mean-field simulations of thermal ALD on one face of the film, every 25 °C from 50 to 650 °C, with rate constants from plane-wave DFT: rev-vdW-DF2's structures and vibrations, and each functional's single points. Doses are 10 Pa of the precursor for 2 s and 100 Pa of each co-reactant for 10 s. optB88-vdW is close kin to rev-vdW-DF2, and RPBE has no dispersion, which can give a molecule a false barrier to landing. The model has only the film's own surface and buries free carbon only where a quantity says so, so it can miss the decomposition that ends a real window. It assumes that by-products never return, so that an uphill cycle can run, that a dose of Si or B limits itself, and that just one layer of a compound film can react in a cycle, and mixes freely. It also assumes that H and a co-reactant's own species don't crowd the precursor's, though in DFT's layers they do. Many windows rest on that, so a note gives rev-vdW-DF2's value with shared crowding where it differs. Each cycle has its own list of steps, whose choice can change a carbon-bearing precursor's growth hundreds of times, and decide whether there is any. A full layer can jam, since a step's products need their whole size in it, which can give a false lack of growth. Growth can be very sensitive to those sizes: making one residue 7% smaller cut one cycle's a hundredfold, and giving fragments that differ only in H their own sizes, in place of one, moved some onsets by over 200 K, in several functionals alike. Growth counts as the film's where it's near its composition, the precursor doesn't go on depositing with its residues, and no one foreign solid stays favoured, with over one atom a nm² of its foreign elements on the face, through all the doses (in unlimited growth, the precursor's) of the last cycle, or of most of the last ones where they swing. One usually is after some dose, so a real film may be impure. Growth doesn't count as self-limited where a longer dose of the precursor, or of a co-reactant with Al or Zn, was found to raise the deposit steeply, to several layers. All four functionals put every checked deposition from a halide, a carbonyl or RuO4 too far uphill, by about half of its enthalpy's mean size, so a lack of growth, or etching, may be false even where they agree. This model missed our pass mark against published processes (70% of each outcome right, and temperatures within 50 K, better than guessing their median and 75% in order). So did an earlier version, whose cases guided its changes. It ran at its own doses, on flat faces, and is fitted to no case, but wasn't built blind to any. Growth counted, self-limited or not, at any temperature that the paper tried, unless one foreign solid stayed favoured. The figures are rev-vdW-DF2's. Its new cases are too few for a pass. Of 6 processes that grew the metal, it grew it in 3, but all of those are just old cases with one more dose. In 6 that grew an oxide or a nitride, it grew no metal, but nothing else either. For 7 precursors, its temperatures of decomposition were a mean 219 K from the published ones (42% of the absolute temperature; +162 K with its sign), or 120 K (23%; +40 K) if their carbon can become graphite, against 85 K for guessing their median. Many of the published ones are only upper bounds, and one is disputed. On the old cases, which are no test of the changes, it grew the metal in 19 of the 24 that did (RPBE in 4, and rev-vdW-DF2 in 2 if every adsorbate crowds every other), and wrongly in 3 of the 11 that didn't. It was off by 78 K (16%; +58 K) in 18 lowest reported temperatures of growth, against 47 K for guessing, and by 267 K (50%; +255 K) in 8 of decomposition, or 126 K (24%; +37 K) with graphite, against 86 K. Temperatures outside 50 to 650 °C count as those ends, and without graphite 9 of the 15 precursors didn't decompose below 650 °C. Most of the processes that grew the metal burn the ligands of Ru, Rh or Ir, and none confirms the model's growth from a chloride, or of a silicide or an aluminide. The model also missed our pass mark on published processes for Co, Cu, Ni, Pt, W and four nitrides, with no silicide or aluminide among them. They were listed beforehand, but the model was then changed after runs on closely related cycles, and a few weren't calculated. In rev-vdW-DF2 it grew the metal in 13 of 15 that did (7 if every adsorbate crowds every other, and 4 in RPBE), though two of those were only a Cu precursor's own decomposition. The count stayed at 13 until more of nitrogen's steps were added, which made it 14, but that came after these results had been seen, so the gain is no test. It grew the metal in just 2 of 12 more that had been set aside as poorer tests. It grew a conducting nitride in 2 of 10 that did, and only from 450 °C. Of 28 that gave an oxide, another nitride or nothing, it wrongly grew the conductor in 11 (4 with that crowding), and nothing in 14. With O₂ or O₃ as the only co-reactant, all 12 processes of Co, Cu, Ni and W really gave oxides, but it gave the metal in 7. It was off by a mean 122 K (23% of the absolute temperature; +89 K with its sign) in 11 lowest reported temperatures of growth, most of all on the nitrides, against 79 K for guessing their median. In 11 temperatures of decomposition, many only bounds and none on Cu or Ni, it was off by 264 K (51%; +264 K), or 135 K (26%; +84 K) with graphite, against 66 K. Those figures count as 650 °C the 2 that didn't grow below that, and the 7 that didn't decompose (1 with graphite)."], "members": [{"member": "RuAl(100)", "note": "With shared crowding, 0 K. At 300 °C rev-vdW-DF2 favours solid C after Al(CH3)2Cl, by 1.01 eV an atom; and C after H2, by 0.80 eV an atom. The model keeps such atoms on top, for another dose to remove, so a real film may be less pure, or that solid. Any metal from the precursor by itself grows at this compound face's rates, though it would soon cover the face, so such growth may be false. RuCl3 (which is assumed to be as volatile as RuI3) leaves as fast as its vapour pressure in the model allows at 400 to 600 °C in rev-vdW-DF2; 350 to 600 °C in r²SCAN+rVV10; 425 to 650 °C in optB88-vdW. That rate is an upper bound, and the pressure can be several powers of ten off, so any etching, onset or end of growth there is unsure. Each functional takes free RuCl4 at its own lowest spin, with 0 unpaired electrons in rev-vdW-DF2, but 4 in r²SCAN+rVV10. On the face they all began from rev-vdW-DF2's spin, so one that favours another may bind it too weakly, by up to several tenths of an eV. In rev-vdW-DF2 at 300 °C more of the metal goes into Ru2Al3 than into RuAl. It counts as the film because the whole deposit is within 9 at.% of its composition. In rev-vdW-DF2 at 325 to 400 °C a dose converts or removes nearly all of the main solid in the one layer within reach, so with a deeper reach it might go on.", "r²SCAN+rVV10": 0.0}, {"member": "RuAl(110)", "note": "With shared crowding, 0 K. At 200 °C rev-vdW-DF2 favours solid C after Al(CH3)2Cl, by 1.39 eV an atom; and C after H2, by 0.05 eV an atom. The model keeps such atoms on top, for another dose to remove, so a real film may be less pure, or that solid. Any metal from the precursor by itself grows at this compound face's rates, though it would soon cover the face, so such growth may be false. RuCl3 (which is assumed to be as volatile as RuI3) leaves as fast as its vapour pressure in the model allows at 400 to 600 °C in rev-vdW-DF2; 350 to 600 °C in r²SCAN+rVV10; 425 to 650 °C in optB88-vdW. That rate is an upper bound, and the pressure can be several powers of ten off, so any etching, onset or end of growth there is unsure. Each functional takes free RuCl4 at its own lowest spin, with 0 unpaired electrons in rev-vdW-DF2, but 4 in r²SCAN+rVV10. On the face they all began from rev-vdW-DF2's spin, so one that favours another may bind it too weakly, by up to several tenths of an eV. At 125 °C in r²SCAN+rVV10, where no growth is given, Ru starts to deposit within 200 more cycles, though perhaps not as the pure film. A functional was run so long at one temperature at most, so growth may start late at others too. At 100 °C in rev-vdW-DF2; 50 °C in RPBE the cycles don't settle, but swing, and their mean is given. Such swings need the model's uniform layer, and may not be real. In rev-vdW-DF2 at 150 to 400 °C a dose converts or removes nearly all of the main solid in the one layer within reach, so with a deeper reach it might go on.", "rev-vdW-DF2": 50.0, "r²SCAN+rVV10": 50.0, "optB88-vdW": 50.0, "RPBE": 0.0}]}]}